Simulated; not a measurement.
{"formula": "Y4SbTe7", "space_group": "P-4m2", "property": "orbital make-up of the electronic states", "method": {"name": "r²SCAN+rVV10, with Löwdin's projections of the states", "program": "our DFT code", "known_error": "In our tests on 61 crystals, our DFT code and VASP agreed within 0.05 eV on a centre and 1 point on a share nine times in ten, but another choice of orbitals often changes a share by 10 to 60% of itself, and typically moves a centre by 0.1 eV, or by 0.3 for an early metal's d and 0.7 for a metal's p."}, "notes": ["Our DFT code projects the states on free atoms' orbitals, made orthogonal by Löwdin's method, and our own script averages over energy, so counts and shares are approximate.", "A shell's centre is the mean energy of the middle 80% of its filled states, over all its element's atoms, and its marks are the means around their 10% and 90% points. Its count includes its share of the bonds, so a formally empty shell has one too.", "Energies are from the Fermi level, and states are counted down to −17 eV. A shell may have gaps between its marks, so its centre is a mean and needn't be a level. Weight in a distant band can pull a mark far out, and the centre too.", "Densities of states are of both spins, and are converged to about 5%, except beside narrow peaks and in dips. Those at the Fermi level are averaged over about 0.1 eV, so beside a steep edge they take in its tail.", "The rest of the states lies in shells that aren't named, such as most elements' outer s, or in no orbital, as between the atoms. Most metals' empty p shells aren't projected on, so their neighbours' counts and shares take in part of that weight.", "The d shell of Y is wide enough to take in part of the neighbours' states, so its weight in the filled states and at the Fermi level can be too high.", "These states are calculated without spin–orbit coupling, which would split Sb 5p and Te 5p."], "structure": {"cell": {"a": 4.38, "c": 17.93}, "sites": [["Y", "2g", 0, 0.5, 0.1377], ["Y", "2g", 0, 0.5, 0.6352], ["Sb", "1a", 0, 0, 0], ["Te", "1b", 0.5, 0.5, 0], ["Te", "1c", 0.5, 0.5, 0.5], ["Te", "1d", 0, 0, 0.5], ["Te", "2g", 0, 0.5, 0.3153], ["Te", "2g", 0, 0.5, 0.8121]], "relaxed_in": "r²SCAN+rVV10", "starting_structure": "a guess, made by putting other elements into another crystal's structure, and relaxing or resizing it with learned potentials"}, "values": {"filled_shells": {"Y 4d": {"electrons_per_atom": 2.0, "centre_eV": null, "lower_mark_eV": null, "upper_mark_eV": -1.5}, "Sb 5s": {"electrons_per_atom": 1.7, "centre_eV": -9.26, "lower_mark_eV": -11.7, "upper_mark_eV": -4.0}, "Sb 5p": {"electrons_per_atom": 3.4, "centre_eV": -3.12, "lower_mark_eV": null, "upper_mark_eV": -0.7}, "Te 5s": {"electrons_per_atom": 1.8, "centre_eV": -11.69, "lower_mark_eV": -13.2, "upper_mark_eV": -8.8}, "Te 5p": {"electrons_per_atom": 4.4, "centre_eV": -3.34, "lower_mark_eV": -5.6, "upper_mark_eV": -1.5}}, "states_at_the_fermi_level_per_eV_per_atom": 0.14, "mean_states_per_eV_per_atom_in_ranges_from_the_fermi_level": {"−1.5 to 0 eV": 0.29, "−0.3 to 0 eV": 0.14, "0 to 0.3 eV": 0.16, "0 to 1.5 eV": 0.29}, "shares_at_the_fermi_level_percent": {"Te 5p": 52, "Sb 5p": 19, "Y 4d": 18, "Te 5s": 5, "Sb 5s": 1, "the rest": 5}, "states_at_the_fermi_level_per_eV_per_atom_of_its_element": {"Y 4d": 0.073, "Sb 5s": 0.024, "Sb 5p": 0.32, "Te 5s": 0.011, "Te 5p": 0.12}}, "ground_state": {"method": "r²SCAN+rVV10", "program": "our DFT code", "energy_above_hull_meV_per_atom": 61, "magnetic_order": "none"}, "notes_on_the_results": {"notes": ["Part of Y 4d lies far down, among the s bands, which pull its lower mark down to −9.9 eV, and can pull its centre too, which comes out at −3.51 eV, so neither is given as a value.", "Part of Sb 5p lies far down, among the s bands, which pull its lower mark down to −7.2 eV, so that isn't given as a value.", "Within 1.5 eV of the Fermi level the density of states, per eV and atom and averaged over about 0.1 eV, is highest (0.70) at the upper end of that range. Within 1.5 eV of the Fermi level it is lowest (0.14) at the Fermi level."]}, "run_times": {"this_property": ["Our DFT code, r²SCAN+rVV10 single point with density of states (12 atoms, 192 k-points, 900-point k-mesh for the density of states): 38 s on 16 vCPUs (AMD EPYC)."]}}